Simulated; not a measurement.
{"formula": "LaAu2GaAl4", "space_group": "P4/nmm", "property": "orbital make-up of the electronic states", "method": {"name": "r²SCAN, with Löwdin's projections of the states", "program": "our DFT code", "known_error": "In our tests on 61 crystals, our DFT code and VASP agreed within 0.05 eV on a centre and 1 point on a share nine times in ten, but another choice of orbitals often changes a share by 10 to 60% of itself, and typically moves a centre by 0.1 eV, or by 0.3 for an early metal's d and 0.7 for a metal's p."}, "notes": ["Our DFT code projects the states on free atoms' orbitals, made orthogonal by Löwdin's method, and our own script averages over energy, so counts and shares are approximate.", "A shell's centre is the mean energy of the middle 80% of its filled states, over all its element's atoms, and its marks are the means around their 10% and 90% points. Its count includes its share of the bonds, so a formally empty shell has one too.", "Energies are from the Fermi level, and states are counted down to −12 eV, or −17 for La 5d, Ga 4s, Ga 4p and Al 3p. A shell may have gaps between its marks, so its centre is a mean and needn't be a level. Weight in a distant band can pull a mark far out, and the centre too.", "Densities of states are of both spins, and are converged to about 5%, except beside narrow peaks and in dips. Those at the Fermi level are averaged over about 0.1 eV, so beside a steep edge they take in its tail.", "The rest of the states lies in shells that aren't named, such as most elements' outer s, or in no orbital, as between the atoms. Most metals' empty p shells aren't projected on, so their neighbours' counts and shares take in part of that weight.", "The d shell of La is wide enough to take in part of the neighbours' states, so its weight in the filled states and at the Fermi level can be too high.", "The f shell of La is empty in the free atom, so its count is mixed in from other states, and its weight in the filled states and at the Fermi level depends much on the projection.", "These states are calculated without spin–orbit coupling, which would split Au 5d."], "structure": {"origin_choice": 2, "cell": {"a": 6.125, "c": 8.363}, "sites": [["La", "2a", 0.75, 0.25, 0], ["Au", "2b", 0.75, 0.25, 0.5], ["Au", "2c", 0.25, 0.25, 0.1557], ["Ga", "2c", 0.25, 0.25, 0.8515], ["Al", "8j", 0.0028, 0.0028, 0.3262]], "relaxed_in": "r²SCAN", "starting_structure": "a guess, made by putting other elements into another crystal's structure, and relaxing or resizing it with learned potentials"}, "values": {"filled_shells": {"La 5d": {"electrons_per_atom": 2.2, "centre_eV": -2.46, "lower_mark_eV": -6.8, "upper_mark_eV": -0.4}, "La 4f": {"electrons_per_atom": 0.2, "centre_eV": -1.67, "lower_mark_eV": -5.5, "upper_mark_eV": -0.2}, "Au 5d": {"electrons_per_atom": 9.5, "centre_eV": -6.01, "lower_mark_eV": -7.1, "upper_mark_eV": -4.6}, "Ga 4s": {"electrons_per_atom": 1.1, "centre_eV": -6.74, "lower_mark_eV": -9.0, "upper_mark_eV": -2.6}, "Ga 4p": {"electrons_per_atom": 2.5, "centre_eV": -2.7, "lower_mark_eV": -6.5, "upper_mark_eV": -0.7}, "Al 3p": {"electrons_per_atom": 2.2, "centre_eV": -3.71, "lower_mark_eV": -8.0, "upper_mark_eV": -0.7}}, "states_at_the_fermi_level_per_eV_per_atom": 0.24, "mean_states_per_eV_per_atom_in_ranges_from_the_fermi_level": {"−1.5 to 0 eV": 0.4, "−0.3 to 0 eV": 0.27, "0 to 0.3 eV": 0.21, "0 to 1.5 eV": 0.24}, "shares_at_the_fermi_level_percent": {"Al 3p": 36, "La 5d": 28, "Ga 4p": 11, "Au 5d": 5, "La 4f": 4, "Ga 4s": 1, "the rest": 14}, "states_at_the_fermi_level_per_eV_per_atom_of_its_element": {"La 5d": 0.53, "La 4f": 0.079, "Au 5d": 0.05, "Ga 4s": 0.016, "Ga 4p": 0.21, "Al 3p": 0.17}}, "ground_state": {"method": "r²SCAN", "program": "our DFT code", "energy_above_hull_meV_per_atom": 0, "magnetic_order": "none"}, "notes_on_the_results": {"notes": ["Within 1.5 eV of the Fermi level the density of states, per eV and atom and averaged over about 0.1 eV, is highest (0.53) at the upper end of that range. Within 1.5 eV of the Fermi level it is lowest (0.19) at +0.90 eV."]}, "run_times": {"this_property": ["Our DFT code, r²SCAN single point with density of states (16 atoms, 180 k-points, 968-point k-mesh for the density of states): 28 s on 16 vCPUs (AMD EPYC)."]}}